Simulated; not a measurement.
{"formula": "K5CoPoO2", "space_group": "P4/mmm", "property": "magnetic ordering temperature, exchange couplings and magnons", "method": {"name": "r²SCAN+rVV10 fit to collinear orders' energies, with a classical Monte Carlo", "program": "The DFT code and UppASD 6.0.2", "known_error": "On insulators in our tests, it came within a quarter of the measured ordering temperature for 8 of 17, and was mostly too high."}, "notes": ["These values belong to the calculated collinear order, which may well not be the real one, and another order would have others.", "The couplings are from the energies of collinear orders, with the relaxed crystal held. 12 runs were made, in cells of up to 36 atoms. The k-meshes have 18 to 54 points.", "The model leaves out anisotropy, which can hold a collinear order against a small gain.", "The Curie–Weiss temperature is much rougher than an ordering temperature, and can have the wrong sign where couplings compete.", "A coupling's neighbours are the number of such pairs that an atom of its first site has, on average.", "With the same couplings, quantum spins S would have mean-field and Curie–Weiss temperatures (S + 1)/S times as large as these classical ones.", "The values leave out spin–orbit coupling.", "The remaining notes are on the crystal's structure and ground state.", "Nearly all the compounds of Po from which the hull is built are copies of like elements' compounds, so a missing competing phase is likelier than usual.", "Without a U, the gap in r²SCAN+rVV10 of a compound with moments on an open d shell can be several times too narrow.", "r²SCAN+rVV10 can choose the wrong magnetic order, or give one to a crystal that really has none."], "structure": {"cell": {"a": 5.404, "c": 8.866}, "sites": [["K", "1a", 0, 0, 0], ["K", "4i", 0, 0.5, 0.2773], ["Co", "1b", 0, 0, 0.5], ["Po", "1c", 0.5, 0.5, 0], ["O", "2g", 0, 0, 0.3043]], "relaxed_in": "r²SCAN+rVV10", "starting_structure": "a guess, made by putting other elements into another crystal's structure, with its cell estimated from like compounds, by learned potentials and a fit to DFT's volumes"}, "values": {"neel_temperature_K": null, "mean_field_temperature_K": null, "curie_weiss_temperature_K": -22, "model_keeps_the_order": false, "magnon_bandwidth_meV": null, "mean_spins_with_what_they_induce_μB": {"Co": 2.0}, "chief_couplings": [{"pair": "Co–Co", "distance_Å": 5.4, "neighbours": 4, "spins": "opposed", "J_meV": -1.13}, {"pair": "Co–Co", "distance_Å": 7.64, "neighbours": 4, "spins": "parallel", "J_meV": -0.28}, {"pair": "Co–Co", "distance_Å": 8.87, "neighbours": 2, "spins": "parallel", "J_meV": -0.04}]}, "ground_state": {"method": "r²SCAN+rVV10", "program": "dft", "energy_above_hull_meV_per_atom": 0, "magnetic_order": "antiferromagnetic"}, "notes_on_the_results": {"notes": ["They are fitted to E = −Σ J e·e over pairs of unit vectors, so a positive J favours parallel spins. There are 3 couplings, out to 8.9 Å, which take in those of longer bonds. The fit misses the energies by 0.01 meV per spin, where those energies span 4.6 meV per spin.", "All of one atom's couplings add up to: Co +3.33 meV. In such a sum each counts as positive where it favours this order. In the model, parallel spins lie 4.5 meV per spin above this order, with the structure held.", "Cooled in UppASD, the model ends in another collinear order, 0.08 meV per spin below this order. That gain is 4.8% of the cooled state's energy. In that state the Co–Co pairs at 8.87 Å that are parallel in this order have a mean cosine of −1.00.", "In a classical Monte Carlo (UppASD) the cooled state orders at 6.4 K, against 14 K in mean field. Since that state isn't the collinear order that was calculated, neither of its temperatures is given as a value."]}, "run_times": {"this_property": ["r²SCAN+rVV10 single point, 6 runs (18 atoms, 36 k-points, spin-polarised): 32 to 99 s each on 4 vCPUs, summing to 7.0 min.", "r²SCAN+rVV10 single point, 6 runs (spin-polarised): from 24 s (18 atoms, 54 k-points) to 93 s (36 atoms, 18 k-points) on 16 vCPUs, summing to 4.8 min.", "UppASD, classical Heisenberg Monte Carlo temperature scan with the model's ground state (2 spins and 10 couplings per cell, supercells of some thousands of spins): 16 s on 16 vCPUs (Intel Xeon).", "Together these used 1.8 vCPU-hours."]}}